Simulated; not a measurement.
{"formula": "Ga2SnS4", "space_group": "Cccm", "property": "elastic stiffness", "method": {"name": "r²SCAN, from the stresses under small strains with the atoms relaxed, at 0 K", "program": "dft", "known_error": "In our tests of r²SCAN on semiconductors and insulators without moments, the bulk modulus was typically 6% from the measured one (167 crystals), and the shear modulus 4%, mostly too high (57)."}, "notes": ["The values leave out spin–orbit coupling.", "The remaining notes are on the crystal's structure and ground state.", "The gap in r²SCAN is typically 20 to 30% too narrow, by our tests."], "caution": "Some of these results are doubtful; see the notes after them.", "structure": {"cell": {"a": 6.02, "b": 10.292, "c": 10.336}, "sites": [["Sn", "4a", 0, 0, 0.25], ["Ga", "8l", 0.0015, 0.2644, 0], ["S", "8k", 0.25, 0.25, 0.1674], ["S", "8l", 0.2295, 0.9166, 0]], "relaxed_in": "r²SCAN", "starting_structure": "a guess, made by putting other elements into a structure that a learned potential had relaxed, and scaling its cell"}, "values": {"bulk_modulus_GPa": null, "shear_modulus_GPa": null, "young_modulus_GPa": null, "poisson_ratio": null, "elastically_stable": null, "elastic_constants_GPa": null, "density_g_per_cm3": 4.01}, "ground_state": {"method": "r²SCAN", "program": "dft", "energy_above_hull_meV_per_atom": 49, "magnetic_order": "none"}, "notes_on_the_results": {"notes": ["A strain of about 1% moves atoms by up to 0.40 Å, and that cell ends about 8 meV per atom below the relaxed crystal. So the crystal is unstable, or only a small barrier keeps it from a lower structure, and there are no reliable elastic constants. Atoms of the site Sn move furthest, one of them roughly along b, under the strain ε₂ = +1%, ε₅ = −1.5% (x along a and y in the plane of a and b).", "A linear fit to the stresses all the same gives, in GPa, C₁₁ = 113, C₁₂ = 13.9, C₁₃ = 17.7, C₂₂ = 46.2, C₂₃ = 15.2, C₃₃ = 70.7, C₄₄ = 7.5, C₅₅ = 1.3, C₆₆ = 27.6 (atoms relaxed under strains of about 1%, x along a and y in the plane of a and b). Hill's mean of those gives a bulk modulus of 33.9 GPa and a shear modulus of 12.2 GPa. These numbers may be far off, and don't count as results.", "That fit includes the lower structure's stress, so its numbers aren't this crystal's."]}, "run_times": {"this_property": ["r²SCAN relaxation in a fixed cell for the elastic constants, 6 runs (14 atoms, 75 k-points): from 14 s (5 steps) to 22 s (8 steps) on 16 vCPUs (AMD EPYC), summing to 1.8 min."]}}